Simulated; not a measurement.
{"formula": "Sn2GeS4", "space_group": "P2_1/c", "property": "orbital make-up of the electronic states", "method": {"name": "r²SCAN+rVV10, with Löwdin's projections of the states", "program": "our DFT code", "known_error": "In our tests on 61 crystals, our DFT code and VASP agreed within 0.05 eV on a centre and 1 point on a share nine times in ten, but another choice of orbitals often changes a share by 10 to 60% of itself, and typically moves a centre by 0.1 eV, or by 0.3 for an early metal's d and 0.7 for a metal's p."}, "notes": ["Our DFT code projects the states on free atoms' orbitals, made orthogonal by Löwdin's method, and our own script averages over energy, so counts and shares are approximate.", "A shell's centre is the mean energy of the middle 80% of its filled states, over all its element's atoms, and its marks are the means around their 10% and 90% points. Its count includes its share of the bonds, so a formally empty shell has one too.", "Energies are from the valence-band top, and states are counted down to −17 eV. A shell may have gaps between its marks, so its centre is a mean and needn't be a level. Weight in a distant band can pull a mark far out, and the centre too.", "The shares of the highest filled and the lowest empty state are means over any states that are degenerate with them. Those within 0.3 eV can differ, since a flatter band nearby can outweigh that state.", "The rest of the states lies in shells that aren't named, such as most elements' outer s, or in no orbital, as between the atoms.", "These states are calculated without spin–orbit coupling, which would split Sn 5p.", "The remaining notes are on the crystal's structure and ground state.", "The gap in r²SCAN+rVV10 is typically 20 to 30% too narrow, by our tests."], "structure": {"cell": {"a": 8.318, "b": 8.289, "c": 11.456, "beta": 117.79}, "sites": [["Sn", "4e", -0.0096, 0.2375, 0.1014], ["Sn", "4e", 0.4488, 0.6538, 0.6984], ["Ge", "4e", 0.2966, 0.216, 0.477], ["S", "4e", 0.0544, 0.1288, 0.9095], ["S", "4e", 0.248, 0.0331, 0.6008], ["S", "4e", 0.3046, 0.1191, 0.298], ["S", "4e", 0.4406, 0.6756, 0.3909]], "relaxed_in": "r²SCAN+rVV10", "starting_structure": "a guess, made by putting other elements into another crystal's structure, and relaxing or resizing it with learned potentials"}, "values": {"filled_shells": {"Sn 5s": {"electrons_per_atom": 1.9, "centre_eV": -5.0, "lower_mark_eV": -8.4, "upper_mark_eV": -0.5}, "Sn 5p": {"electrons_per_atom": 1.6, "centre_eV": null, "lower_mark_eV": null, "upper_mark_eV": -0.8}, "Ge 4s": {"electrons_per_atom": 1.2, "centre_eV": -10.32, "lower_mark_eV": -14.5, "upper_mark_eV": -6.5}, "Ge 4p": {"electrons_per_atom": 2.2, "centre_eV": null, "lower_mark_eV": null, "upper_mark_eV": -2.7}, "S 3p": {"electrons_per_atom": 4.6, "centre_eV": -2.59, "lower_mark_eV": -6.0, "upper_mark_eV": -0.7}}, "shares_within_0.3_eV_of_the_valence_band_top_percent": {"S 3p": 65, "Sn 5s": 22, "Sn 5p": 10, "Ge 4p": 1, "the rest": 2}, "shares_within_0.3_eV_of_the_conduction_band_bottom_percent": {"S 3p": 35, "Sn 5p": 28, "Ge 4s": 22, "Ge 4p": 4, "Sn 5s": 2, "the rest": 9}, "shares_of_the_highest_filled_state_percent": {"S 3p": 58, "Sn 5s": 26, "Sn 5p": 13, "Ge 4p": 1, "the rest": 2}, "shares_of_the_lowest_empty_state_percent": {"S 3p": 36, "Sn 5p": 27, "Ge 4s": 23, "Ge 4p": 4, "Sn 5s": 2, "the rest": 9}}, "ground_state": {"method": "r²SCAN+rVV10", "program": "our DFT code", "energy_above_hull_meV_per_atom": 22, "magnetic_order": "none"}, "notes_on_the_results": {"notes": ["Part of Sn 5p lies far down, among the s bands, which pull its lower mark down to −12.4 eV, and can pull its centre too, which comes out at −3.73 eV, so neither is given as a value.", "Part of Ge 4p lies far down, among the s bands, which pull its lower mark down to −12.9 eV, and can pull its centre too, which comes out at −6.70 eV, so neither is given as a value."]}, "run_times": {"this_property": ["Our DFT code, r²SCAN+rVV10 single point with density of states (28 atoms, 36 k-points, 294-point k-mesh for the density of states): 84 s on 16 vCPUs (AMD EPYC)."]}}